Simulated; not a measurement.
{"property": "nucleation of a metal on a surface: a small cluster, flat against heaped", "metal": "Mg", "atoms": 2, "substrate": "bare WC(0001), ending in W", "series": ["Mg clusters on bare WC(0001), ending in W, by the number of atoms", "Clusters of 2 atoms on bare WC(0001), ending in W, by the metal", "Clusters of 2 Mg atoms, by the substrate"], "slab": "The slab was cut from the bulk crystal, with 7 atomic layers, and W outermost on both sides. The lowest 3 are held at the bulk's places. Its cell has 84 atoms.", "method": "Plane-wave PAW DFT, with a dipole correction, a 3×3 k-mesh and 0.15 eV of Gaussian smearing, from which the energies are extrapolated to none. r²SCAN+rVV10 (cutoff 450 eV) chose the structures. RPBE (420 eV) and PBEsol (420 eV) relaxed those again wherever they give a value, with no wider search. All are on r²SCAN+rVV10's lattice. In the DFT code each final energy had a search for lower electronic states with collinear spins, which doesn't try every magnetic order. There is no spin–orbit, zero-point or thermal term, and no vibrations were calculated. The free atom is in each method's lowest state, which needn't be the real atom's.", "search": "The learned potentials PET-MAD-S v1.6.0 and PET-OMat-S v1.0.0 (with D3) and a third one relaxed 350 random, grown and altered starts, and any that split or came within 4.3 Å of its periodic image was dropped. r²SCAN+rVV10 at 450 eV on a 2×2 k-mesh shifted off Γ began to relax 14 of their low structures, and went on with 8, of which 3 had the full settings. A potential also chose some of the relaxations' steps, but every structure here ends on DFT's own forces (at most 0.06 eV/Å, or 0.08 in the other relaxed methods).", "definitions": "A cluster is heaped if an atom sits on top of others, or stands over 1.2 Å above one and clearly further from the slab, so an upright one counts. Any other is called flat, and can be tilted, puckered or even three-dimensional. Either may be a saddle. One under which a bond of the slab has parted counts apart, as reacted. Reactions, alloying and defects weren't searched for. But for their difference, the energies are of the lower of flat and heaped, and a positive binding is a gain.", "known_errors": "This method missed our own marks against measurements. In r²SCAN+rVV10, dimers' binding on metals had a median error of 47% (0.09 eV; always guessing the measured median gives 34%), too strong in 6 of 14, with the right sign in 10 of 11 changes over 0.1 eV. Lone atoms' binding, nearly all on metals, had a median error of 26% (0.53 eV; always guessing the measured median gives 15%), too strong in 21 of 26, with the right sign in 48 of 62 changes over 0.1 eV. Whether the flat cluster of six is the lower gave the observed wetting in 50 of 59 pairs, and wrongly said 'wets' in 9 and 'does not wet' in 0, while guessing that metals alone are wetted gets 50. No nitride, silica or passivated face was among these. A search of twice the effort from another seed, on 25 random pairs of this sort, ended over 0.1 eV lower for 8 of 129 structures and as much higher for 1 (by at most 1.2 eV, or 11% of that one's binding against free atoms). It found 6 forms that the first hadn't, and missed 3. With a denser mesh (and a metal one layer thicker) or a wider sheet, the binding per atom of 12 clusters of four against free atoms moved by at most 0.09 eV (2%). Heaped less flat moved by at most 0.11 eV (10% of its mean size), but for one case whose new search missed the lowest heap, by 2.0 eV.", "energies_eV": {"heaped less flat, for the whole cluster (positive if flat is lower)": {"r²SCAN+rVV10": 1.54, "RPBE": 1.13, "PBEsol": 1.55}, "binding per atom, against lone adatoms": {"r²SCAN+rVV10": 0.08, "RPBE": 0.15, "PBEsol": 0.13}, "binding of the last atom, against a lone adatom": {"r²SCAN+rVV10": 0.17, "RPBE": 0.3, "PBEsol": 0.26}, "energy per atom over the bulk metal": {"r²SCAN+rVV10": -0.25, "RPBE": -0.1, "PBEsol": -0.23}, "binding per atom, against free atoms": {"r²SCAN+rVV10": 2.07, "RPBE": 1.43, "PBEsol": 1.95}}, "agreement_on_the_sign": {"heaped less flat, for the whole cluster (positive if flat is lower)": "all 3 methods agree", "binding per atom, against lone adatoms": "all 3 methods agree"}, "changes_of_form": ["Of the heaped structures that r²SCAN+rVV10 followed, 5 became flat. So the one that is given may be barely stable, or a saddle."], "structures_in_r²SCAN+rVV10": {"surface_cell_ang": [[10.07, 0.0], [-5.04, 8.72]], "flat": {"shape": "a line", "raised_atoms": 0, "distances_between_neighbours_ang": [3.01], "each_atom's_nearest_in_the_slab_ang": ["W 2.75, W 2.95, W 3.03", "W 2.78, W 2.95, W 3.04"], "heights_over_the_clean_slab's_highest_atom_but_H_ang": [2.37, 2.39], "largest_move_of_a_slab_atom_but_H_ang": 0.06, "bader_charge_e": 2.2, "atoms'_Hirshfeld_moments_muB": [0.0, 0.0], "moment_of_the_cell_muB": 0.0, "work_function_eV": 3.46, "binding_within_the_cluster_lifted_off_and_frozen_eV": 0.03, "binding_of_that_frozen_cluster_to_the_slab_eV": 4.1, "distance_to_its_periodic_image_ang": 7.1, "atoms_from_its_middle_ang": ["Mg 0.84 1.25 -0.01", "Mg -0.84 -1.25 0.01"], "nearest_slab_atoms_ang": ["W 0.01 0.01 -2.32", "W 2.55 1.48 -2.39", "W -2.54 -1.45 -2.39", "W 0.00 2.94 -2.38", "W 0.01 -2.92 -2.38"]}, "heaped": {"shape": "a line", "raised_atoms": 1, "distances_between_neighbours_ang": [3.02], "each_atom's_nearest_in_the_slab_ang": ["W 5.57", "W 2.91, W 2.91, W 2.91"], "heights_over_the_clean_slab's_highest_atom_but_H_ang": [5.37, 2.37], "largest_move_of_a_slab_atom_but_H_ang": 0.02, "bader_charge_e": 1.1, "atoms'_Hirshfeld_moments_muB": [0.3, 0.1], "moment_of_the_cell_muB": 0.5, "work_function_eV": 3.23, "binding_within_the_cluster_lifted_off_and_frozen_eV": 0.03, "binding_of_that_frozen_cluster_to_the_slab_eV": 2.56, "distance_to_its_periodic_image_ang": 10.1, "atoms_from_its_middle_ang": ["Mg -0.12 -0.07 1.50", "Mg 0.12 0.07 -1.50"], "nearest_slab_atoms_ang": ["W 1.82 0.07 -3.87", "W -0.73 -1.40 -3.87", "W -0.73 1.54 -3.87"]}}, "lone_adatom": {"binding_against_the_free_atom_eV": {"r²SCAN+rVV10": 1.98, "RPBE": 1.28, "PBEsol": 1.82}, "in_r²SCAN+rVV10": {"each_atom's_nearest_in_the_slab_ang": ["W 2.87, W 2.87, W 2.87"], "heights_over_the_clean_slab's_highest_atom_but_H_ang": [2.31], "largest_move_of_a_slab_atom_but_H_ang": 0.03, "bader_charge_e": 1.07, "atoms'_Hirshfeld_moments_muB": [0.2], "moment_of_the_cell_muB": 0.5, "work_function_eV": 3.91}}, "free_atom's_unpaired_electrons": {"r²SCAN+rVV10": 0.0, "RPBE": 0.0, "PBEsol": 0.0}, "bulk_metal_cohesive_energy_eV": {"r²SCAN+rVV10": 1.82, "RPBE": 1.33, "PBEsol": 1.72}, "clean_slab_in_r²SCAN+rVV10": {"work_function_eV": 5.18}, "run_times": ["relaxations with a learned potential, and not DFT, 5 runs (85 to 86 atoms): 1 to 8 s each on one shared H100.", "search for a cluster's structures on the learned potential PET-MAD-S v1.6.0, 2 runs (85 to 86 atoms): 92 to 398 s each on 8 vCPUs (AMD EPYC, Intel Xeon).", "search for a cluster's structures on the learned potential PET-OMat-S v1.0.0, 2 runs (85 to 86 atoms): 152 to 252 s each on 8 vCPUs (AMD EPYC).", "r²SCAN+rVV10 points of a first look at a cluster, in the DFT code, 5 runs (85 to 86 atoms): 10 to 12 s each on one H100.", "r²SCAN+rVV10 points of a first look at a cluster (first steps chosen on PET-MAD-S v1.6.0, corrected to them), in the DFT code, 4 runs (85 to 86 atoms): 19 to 28 s each on one H100.", "r²SCAN+rVV10 points of a first look at a cluster (first steps chosen on PET-OMat-S v1.0.0, corrected to them), in the DFT code, 13 runs (85 to 86 atoms): 15 to 26 s each on one H100.", "r²SCAN+rVV10 points that relax a cluster (first steps chosen on PET-OMat-S v1.0.0, corrected to them), in the DFT code, 6 runs (85 to 86 atoms): 20 to 40 s each on one H100.", "r²SCAN+rVV10 points that relax a cluster, with the search for lower states (first steps chosen on PET-OMat-S v1.0.0, corrected to them), in the DFT code, 3 runs (85 to 86 atoms): 37 to 69 s each on one H100.", "r²SCAN+rVV10 points that relax a cluster, with the search for lower states, in the DFT code (86 atoms): 61 s on one H100.", "RPBE points that relax a cluster, with the search for lower states (first steps chosen on PET-OMat-S v1.0.0, corrected to them), in the DFT code, 2 runs (85 to 86 atoms): 34 to 45 s each on one H100.", "PBEsol points that relax a cluster, with the search for lower states (first steps chosen on PET-OMat-S v1.0.0, corrected to them), in the DFT code, 2 runs (85 to 86 atoms): 27 to 30 s each on one H100.", "r²SCAN+rVV10 single points of a cluster lifted off its slab, with the search for lower states, in the DFT code, 2 runs (2 atoms): 9 s each on one H100.", "RPBE points that relax a cluster, with the search for lower states, in the DFT code (86 atoms): 28 s on one H100.", "PBEsol points that relax a cluster, with the search for lower states, in the DFT code (86 atoms): 50 s on one H100.", "r²SCAN+rVV10 relaxation of a clean slab (84 atoms): 321 s on 16 vCPUs (AMD EPYC).", "test of whether clusters break a slab's bonds, on the learned potential PET-MAD-S v1.6.0 (88 atoms): 107 s on 4 vCPUs (AMD EPYC).", "test of whether clusters break a slab's bonds, on the learned potential PET-OMat-S v1.0.0 (88 atoms): 71 s on 4 vCPUs (AMD EPYC).", "drawing of a cluster's random starts, 8 runs (85 to 88 atoms): 3 to 5 s each on 4 vCPUs (AMD EPYC).", "RPBE relaxation of a clean slab, 2 runs (84 atoms): 19 to 276 s each on 16 vCPUs (AMD EPYC).", "PBEsol relaxation of a clean slab, 2 runs (84 atoms): 14 to 209 s each on 16 vCPUs (AMD EPYC).", "r²SCAN+rVV10 single point of a clean slab, with the search for lower states, in the DFT code (84 atoms): 375 s on 16 vCPUs (AMD EPYC).", "r²SCAN+rVV10 states of a free atom in the DFT code (1 atoms): 36 s on 8 vCPUs (AMD EPYC).", "r²SCAN+rVV10 relaxation of a bulk metal in the DFT code (2 atoms): 15 s on 8 vCPUs (AMD EPYC).", "RPBE single point of a clean slab, with the search for lower states, in the DFT code (84 atoms): 190 s on 16 vCPUs (AMD EPYC).", "RPBE states of a free atom in the DFT code (1 atoms): 7 s on 8 vCPUs (AMD EPYC).", "RPBE relaxation of a bulk metal in the DFT code (2 atoms): 7 s on 8 vCPUs (AMD EPYC).", "PBEsol single point of a clean slab, with the search for lower states, in the DFT code (84 atoms): 194 s on 16 vCPUs (AMD EPYC).", "PBEsol states of a free atom in the DFT code (1 atoms): 6 s on 8 vCPUs (AMD EPYC).", "PBEsol relaxation of a bulk metal in the DFT code (2 atoms): 7 s on 8 vCPUs (AMD EPYC)."]}